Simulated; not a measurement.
{"series": "Single impacts of Ar at 35 eV on a rearranged form of amorphous Si₃N₄ with F and NH, along the normal", "what_changes": "the aim", "about": "These values are gathered from the members' own records, and the series may have further members that aren't given here. A pair of members is compared in the methods that have both. The methods disagree on it if two put it in opposite orders, each by more than any stated margin, and it's otherwise too close to tell if one is within that margin. Signs are counted likewise. A percentage is null where the mean size is within the margin. Agreement between methods doesn't show that they're right.", "quantities": [{"quantity": "the share of its energy that the projectile takes away, in %", "methods_and_checks": ["Each value is from one trajectory of a neutral atom into a slab at rest, by Born–Oppenheimer dynamics in VASP in the functional that is named. It hasn't been checked against measurements. The periodic cells are small, which can change what leaves and the damage. Such cells were tested against much larger ones with Ar, on a learned potential. Where either cell lost an atom off its top, both lost as many in about 70%. The counts of broken bonds differed by 28% of their mean. Bonds are judged by distance."], "members": [{"member": "a point 0.1 Å from the highest Si atom", "note": "In r²SCAN: The Ar is reflected, and keeps 3.49 eV (10.0% of its energy). Nothing else leaves within 548 fs. Once relaxed, atoms of the slab that have moved by over 1 Å: 1 Si, 3 F and 1 H (the deepest began 2.1 Å beneath the host's top), of which 2 took a like atom's place. The furthest move is 3.48 Å. Bonds between its remaining atoms that are broken: 3 Si–F and 1 Si–N. New ones: 3 Si–F and 2 Si–N (1.58 to 2.02 Å). Its own record lists a doubt.", "r²SCAN": 10.0}, {"member": "a point 0.1 Å from the middle of the widest gap between the top atoms", "note": "In r²SCAN: The Ar is reflected, and keeps 3.00 eV (8.6% of its energy). Nothing else leaves within 287 fs. The impact reaches the slab's back, so the slab wasn't relaxed. Its own record lists a doubt.", "r²SCAN": 8.6}, {"member": "point 1 of an evenly scattered sequence", "note": "In r²SCAN: The Ar is reflected, and keeps 2.66 eV (7.6% of its energy). Nothing else leaves within 354 fs. Once relaxed, atoms of the slab that have moved by over 1 Å: 3 H (the deepest began 0.7 Å beneath the host's top), of which 2 took a like atom's place (1 with no change of bonds, as when a group turns). The furthest move is 4.01 Å. Bonds between its remaining atoms that are broken: 1 N–H. New ones: 1 N–H (1.02 Å). Its own record lists a doubt.", "r²SCAN": 7.6}]}, {"quantity": "the projectile's greatest depth beneath the host's highest atom, in Å", "methods_and_checks": ["Each value is from one trajectory of a neutral atom into a slab at rest, by Born–Oppenheimer dynamics in VASP in the functional that is named. It hasn't been checked against measurements."], "members": [{"member": "a point 0.1 Å from the highest Si atom", "note": "Its own record lists a doubt.", "r²SCAN": -0.24}, {"member": "a point 0.1 Å from the middle of the widest gap between the top atoms", "note": "Its own record lists a doubt.", "r²SCAN": 3.07}, {"member": "point 1 of an evenly scattered sequence", "note": "Its own record lists a doubt.", "r²SCAN": 0.42}]}, {"quantity": "the greatest kinetic energy of any of the slab's atoms, in eV", "methods_and_checks": ["Each value is from one trajectory of a neutral atom into a slab at rest, by Born–Oppenheimer dynamics in VASP in the functional that is named. It hasn't been checked against measurements."], "members": [{"member": "a point 0.1 Å from the highest Si atom", "note": "Its own record lists a doubt.", "r²SCAN": 17.26}, {"member": "a point 0.1 Å from the middle of the widest gap between the top atoms", "note": "Its own record lists a doubt.", "r²SCAN": 12.39}, {"member": "point 1 of an evenly scattered sequence", "note": "Its own record lists a doubt.", "r²SCAN": 5.22}]}, {"quantity": "the potential energy at the step with the greatest force on the projectile, in eV", "methods_and_checks": ["Single points in VASP on structures from one r²SCAN trajectory for each member, counted from the slab at rest and the projectile far away. All the methods share those structures, and what an impact leaves is partly chance, so their agreement doesn't make a jump between members a trend. No such energy has been checked against a measurement."], "members": [{"member": "a point 0.1 Å from the highest Si atom", "note": "Its own record lists a doubt.", "r²SCAN": 10.57, "r²SCAN+rVV10": 10.47, "PBEsol": 10.08, "RPBE": 10.89}, {"member": "a point 0.1 Å from the middle of the widest gap between the top atoms", "note": "Its own record lists a doubt.", "r²SCAN": 11.12, "r²SCAN+rVV10": 10.92, "PBEsol": 10.34, "RPBE": 11.41}, {"member": "point 1 of an evenly scattered sequence", "note": "Its own record lists a doubt.", "r²SCAN": 15.92, "r²SCAN+rVV10": 15.74, "PBEsol": 15.14, "RPBE": 16.54}], "agreement": {"margin": 0.2, "all methods": {"on_each_member's_sign": {"agree": 3, "disagree": 0}, "on_each_pair's_order": {"agree": 3, "disagree": 0}}, "r²SCAN+rVV10 against r²SCAN": {"on_each_member's_sign": {"agree": 3, "disagree": 0}, "on_each_pair's_order": {"agree": 3, "disagree": 0}, "mean_difference": -0.16, "mean_absolute_difference_as_percent_of_the_mean_size": 1.3, "mean_absolute_difference_in_changes_between_members_as_percent_of_their_mean_size": 1.9}, "PBEsol against r²SCAN": {"on_each_member's_sign": {"agree": 3, "disagree": 0}, "on_each_pair's_order": {"agree": 3, "disagree": 0}, "mean_difference": -0.683, "mean_absolute_difference_as_percent_of_the_mean_size": 5.5, "mean_absolute_difference_in_changes_between_members_as_percent_of_their_mean_size": 5.4}, "RPBE against r²SCAN": {"on_each_member's_sign": {"agree": 3, "disagree": 0}, "on_each_pair's_order": {"agree": 3, "disagree": 0}, "mean_difference": 0.41, "mean_absolute_difference_as_percent_of_the_mean_size": 3.3, "mean_absolute_difference_in_changes_between_members_as_percent_of_their_mean_size": 6.2}}}, {"quantity": "the lasting energy of the relaxed slab and of all that left it, in eV", "methods_and_checks": ["Single points in VASP on structures from one r²SCAN trajectory for each member, counted from the slab at rest and the projectile far away. All the methods share those structures, and what an impact leaves is partly chance, so their agreement doesn't make a jump between members a trend. No such energy has been checked against a measurement. The periodic cells are small, which can change what leaves and the damage. Such cells were tested against much larger ones with Ar, on a learned potential. Where either cell lost an atom off its top, both lost as many in about 70%. The counts of broken bonds differed by 28% of their mean. Bonds are judged by distance."], "members": [{"member": "a point 0.1 Å from the highest Si atom", "note": "Its own record lists a doubt.", "r²SCAN": 2.76, "r²SCAN+rVV10": 2.72, "PBEsol": 2.29, "RPBE": 2.58}, {"member": "a point 0.1 Å from the middle of the widest gap between the top atoms", "note": "The impact reaches the slab's back, so the slab wasn't relaxed. Its own record lists a doubt."}, {"member": "point 1 of an evenly scattered sequence", "note": "Its own record lists a doubt.", "r²SCAN": 0.68, "r²SCAN+rVV10": 0.67, "PBEsol": 0.58, "RPBE": 0.59}], "agreement": {"margin": 0.3, "all methods": {"on_each_member's_sign": {"agree": 2, "disagree": 0}, "on_each_pair's_order": {"agree": 1, "disagree": 0}}, "r²SCAN+rVV10 against r²SCAN": {"on_each_member's_sign": {"agree": 2, "disagree": 0}, "on_each_pair's_order": {"agree": 1, "disagree": 0}, "mean_difference": -0.025, "mean_absolute_difference_as_percent_of_the_mean_size": 1.5, "mean_absolute_difference_in_changes_between_members_as_percent_of_their_mean_size": 1.4}, "PBEsol against r²SCAN": {"on_each_member's_sign": {"agree": 2, "disagree": 0}, "on_each_pair's_order": {"agree": 1, "disagree": 0}, "mean_difference": -0.285, "mean_absolute_difference_as_percent_of_the_mean_size": 16.6, "mean_absolute_difference_in_changes_between_members_as_percent_of_their_mean_size": 17.8}, "RPBE against r²SCAN": {"on_each_member's_sign": {"agree": 2, "disagree": 0}, "on_each_pair's_order": {"agree": 1, "disagree": 0}, "mean_difference": -0.135, "mean_absolute_difference_as_percent_of_the_mean_size": 7.8, "mean_absolute_difference_in_changes_between_members_as_percent_of_their_mean_size": 4.3}}}]}